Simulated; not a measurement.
{"series": "Adsorption of GaMe3 on fluorinated crystalline oxides, beyond DFT", "what_changes": "the oxide", "about": "These values are gathered from the members' own records, and the series may have further members that aren't given here. A pair of members is compared in the methods that have both. The methods disagree on it if two put it in opposite orders, each by more than any stated margin, and it's otherwise too close to tell if one is within that margin. Signs are counted likewise. A percentage is null where the mean size is within the margin. Agreement between methods doesn't show that they're right.", "quantities": [{"quantity": "adsorption energy, in eV", "methods_and_checks": ["Plane-wave PAW DFT, with one adsorbate in a periodic slab's cell. A learned potential proposed the poses, r²SCAN+rVV10 relaxed the best, and the other functionals took its lowest structure, which they relaxed again on metals and left as it was elsewhere, so another form may be lower in them. Each value is for the lowest structure found in which the adsorbate stays whole, counted from the clean slab and the free adsorbate, and is negative for binding. A member that reacted in every start, or in effect in its lowest structure, is missing. Reactions weren't searched for and no barrier was calculated, so a member with no remark on a lower product may be only metastable too. Members can also differ in their cell, as each one's coverage shows, and unlike surfaces in their slab's thickness and in how fully they're ended. The methods beyond DFT are single points on r²SCAN+rVV10's structures. The RPA takes the whole slab and PBEsol's orbitals, and rSE adds renormalised single excitations. A CCSD(T)-corrected value is RPA+rSE's on the slab, or failing that r²SCAN+rVV10's, plus CCSD(T)'s difference from it on a capped cluster."], "members": [{"member": "fluorinated α-Al₂O₃(0001), with 15.3 bridging F per nm²", "note": "0.7 per nm²; no bond to the surface; in r²SCAN+rVV10 its class is unchecked against measurements; in RPA+rSE its class is unchecked against measurements", "RPA+rSE": -0.33, "RPA": -0.24, "r²SCAN+rVV10": -0.4, "rev-vdW-DF2": -0.33, "RPBE-D3": -0.4, "HSE06-D3": -0.49, "ωB97M-V": -0.42}, {"member": "fluorinated monoclinic HfO₂(-111), with 18.3 F per nm²", "note": "0.8 per nm²; C bonded to the surface's Hf at 2.56 Å, with 3 Hf–O and 4 Hf–F bonds of the slab opened; counted from a metastable form of the clean slab; in r²SCAN+rVV10 its class is unchecked against measurements; in RPA+rSE its class is unchecked against measurements", "RPA+rSE": -0.68, "RPA": -0.72, "r²SCAN+rVV10": -0.83, "rev-vdW-DF2": -0.76, "RPBE-D3": -1.01, "HSE06-D3": -0.97, "ωB97M-V": -0.87}], "agreement": {"margin": 0.05, "all methods": {"on_each_member's_sign": {"agree": 2, "disagree": 0}, "on_each_pair's_order": {"agree": 1, "disagree": 0}}, "RPA against RPA+rSE": {"on_each_member's_sign": {"agree": 2, "disagree": 0}, "on_each_pair's_order": {"agree": 1, "disagree": 0}, "mean_difference": 0.025, "mean_absolute_difference_as_percent_of_the_mean_size": 12.9, "mean_absolute_difference_in_changes_between_members_as_percent_of_their_mean_size": 37.1}, "r²SCAN+rVV10 against RPA+rSE": {"on_each_member's_sign": {"agree": 2, "disagree": 0}, "on_each_pair's_order": {"agree": 1, "disagree": 0}, "mean_difference": -0.11, "mean_absolute_difference_as_percent_of_the_mean_size": 21.8, "mean_absolute_difference_in_changes_between_members_as_percent_of_their_mean_size": 22.9}, "rev-vdW-DF2 against RPA+rSE": {"on_each_member's_sign": {"agree": 2, "disagree": 0}, "on_each_pair's_order": {"agree": 1, "disagree": 0}, "mean_difference": -0.04, "mean_absolute_difference_as_percent_of_the_mean_size": 7.9, "mean_absolute_difference_in_changes_between_members_as_percent_of_their_mean_size": 22.9}, "RPBE-D3 against RPA+rSE": {"on_each_member's_sign": {"agree": 2, "disagree": 0}, "on_each_pair's_order": {"agree": 1, "disagree": 0}, "mean_difference": -0.2, "mean_absolute_difference_as_percent_of_the_mean_size": 39.6, "mean_absolute_difference_in_changes_between_members_as_percent_of_their_mean_size": 74.3}, "HSE06-D3 against RPA+rSE": {"on_each_member's_sign": {"agree": 2, "disagree": 0}, "on_each_pair's_order": {"agree": 1, "disagree": 0}, "mean_difference": -0.225, "mean_absolute_difference_as_percent_of_the_mean_size": 44.6, "mean_absolute_difference_in_changes_between_members_as_percent_of_their_mean_size": 37.1}, "ωB97M-V against RPA+rSE": {"on_each_member's_sign": {"agree": 2, "disagree": 0}, "on_each_pair's_order": {"agree": 1, "disagree": 0}, "mean_difference": -0.14, "mean_absolute_difference_as_percent_of_the_mean_size": 27.7, "mean_absolute_difference_in_changes_between_members_as_percent_of_their_mean_size": 28.6}}}]}